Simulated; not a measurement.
{"formula": "K2MgSi4O10", "space_group": "P-1", "property": "effective masses", "method": {"name": "r²SCAN without spin–orbit coupling or phonons, as the bare bands' conductivity masses, averaged over each edge's carriers at 300 K", "program": "The DFT code and BoltzTraP2 26.3.1", "known_error": "We have no test on bands as narrow as its holes', whose masses depend strongly on the functional, and whose real carriers often hop as small polarons, while in our tests the electrons' masses of 12 semiconductors were 8% off HSE06's."}, "notes": ["A carrier's mass is the harmonic mean over directions.", "The distance to the next band is the least at one k-point, among the states within 0.1 eV of the edge.", "A density-of-states mass gives the effective density of states at 300 K, and can lie under the conductivity mass where a band isn't parabolic.", "Values are capped at 50 mₑ. A heavier mass is only rough, and the interpolation's noise can make it far too light.", "Coordinates of k are in the reciprocal axes of the conventional cell.", "The remaining notes are on the crystal's structure and ground state.", "The gap in r²SCAN is typically 20 to 30% too narrow, by our tests."], "values": {"electron_mass_mₑ": 0.52, "electron_masses_by_direction_mₑ": {"at 14° from a": 0.5, "at 4° from the normal to the ac plane": 0.51, "at 14° from [101]": 0.55}, "electron_density_of_states_mass_mₑ": 0.51, "effective_density_of_conduction_states_at_300_K_per_cm3": 9.2e+18, "conduction_bottom_at": "Γ", "distance_to_the_next_conduction_band_eV": 1.68, "hole_mass_mₑ": 18, "hole_masses_by_direction_mₑ": {"at 5° from b": 7.2, "at 19° from the normal to the bc plane": "over 50", "normal to the ab plane": "over 50"}, "hole_density_of_states_mass_mₑ": 13, "effective_density_of_valence_states_at_300_K_per_cm3": 1.2e+21, "valence_top_at": "zone-boundary point k = (0.5, −0.5, 0)", "distance_to_the_next_valence_band_eV": 0.05}, "structure": {"cell": {"a": 7.111, "b": 8.207, "c": 9.93, "alpha": 105.16, "beta": 101.78, "gamma": 112.68}, "sites": [["K", "2i", 0.1778, 0.3113, 0.4974], ["K", "2i", 0.2345, 0.7321, 0.9172], ["Mg", "2i", 0.2392, 0.1866, 0.0888], ["Si", "2i", 0.1125, 0.8769, 0.2389], ["Si", "2i", 0.2759, 0.5984, 0.2862], ["Si", "2i", 0.3082, 0.1268, 0.7609], ["Si", "2i", 0.4285, 0.8135, 0.6308], ["O", "2i", 0.0764, 0.1255, 0.689], ["O", "2i", 0.0806, 0.926, 0.0941], ["O", "2i", 0.1123, 0.6702, 0.206], ["O", "2i", 0.176, 0.3756, 0.2113], ["O", "2i", 0.276, 0.9168, 0.6628], ["O", "2i", 0.2935, 0.6544, 0.4612], ["O", "2i", 0.342, 0.0338, 0.3725], ["O", "2i", 0.3688, 0.1667, 0.9317], ["O", "2i", 0.4694, 0.718, 0.7446], ["O", "2i", 0.4824, 0.2849, 0.7179]], "relaxed_in": "r²SCAN", "starting_structure": "a guess, made by putting other elements into another crystal's structure, and relaxing or resizing it with learned potentials"}, "ground_state": {"method": "r²SCAN", "program": "dft", "energy_above_hull_meV_per_atom": 0, "magnetic_order": "none"}, "notes_on_the_results": {"notes": ["Holes, whose edge lies at the zone-boundary point k = (0.5, −0.5, 0): 7.15 mₑ at 5° from b, 57 at 19° from the normal to the bc plane and 110 normal to the ab plane, with a harmonic mean of 18.0. Their density-of-states mass, with all bands and valleys, is 13.0 mₑ. At the edge's own wavevector, the next band lies 0.13 eV lower. Among the states within 0.1 eV of the edge, that vertical distance falls to about 0.05 eV."]}, "run_times": {"this_property": ["r²SCAN single point with band energies, 5 runs (34 atoms, 24 k-points): from 25 s (bands at 61 k-points) to 64 s (bands at 320 k-points) on 16 vCPUs (Intel Xeon), summing to 3.6 min.", "BoltzTraP2, band interpolation and Boltzmann transport (34 atoms, 6 bands, 519 irreducible k-points): 5 s on 4 vCPUs (AMD EPYC).", "Together these used 59 vCPU-minutes."]}}